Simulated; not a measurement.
{"formula": "TiPtAu", "space_group": "P4/nmm", "property": "plasma frequency and Fermi velocity", "method": {"name": "r²SCAN", "program": "The DFT code and BoltzTraP2 26.3.1", "known_error": "In our tests on 28 metals, its plasma frequencies missed the measured ones by 13% in the median and were mostly too high, most of all in the magnets Fe and FeSn, at 1.7 and 2.6 times the measured."}, "notes": ["BoltzTraP2 interpolated the bands from 484 irreducible k-points. The sums over the Fermi surface are at 300 K, without spin–orbit coupling. The plasma frequency is Drude's, unscreened. All electrons are taken to have one mean free path λ, which isn't calculated. Correlations that make electrons heavier are left out."], "values": {"plasma_frequency_eV": 3.91, "rms_fermi_velocity_1e5_m_per_s": 4.78, "resistivity_times_mean_free_path_1e-16_ohm_m2": 16.4, "lowest_plasma_frequency_eV": 2.98, "highest_plasma_frequency_eV": 4.3, "resistivity_times_mean_free_path_along_best_axis_1e-16_ohm_m2": 14.1, "resistivity_times_mean_free_path_along_worst_axis_1e-16_ohm_m2": 24.3}, "structure": {"origin_choice": 2, "cell": {"a": 3.372, "c": 8.541}, "sites": [["Ti", "2c", 0.25, 0.25, 0.2322], ["Pt", "2c", 0.25, 0.25, 0.9089], ["Au", "2c", 0.25, 0.25, 0.5883]], "relaxed_in": "r²SCAN", "starting_structure": "a guess, made by putting other elements into another crystal's structure, and relaxing or resizing it with learned potentials"}, "ground_state": {"method": "r²SCAN", "program": "dft", "energy_above_hull_meV_per_atom": 0, "magnetic_order": "none"}, "notes_on_the_results": {"notes": ["The plasma frequency is 4.30 eV in the ab plane and 2.98 along c, with a root mean square of 3.91. On their own k-mesh, these sums have 0.41 states per eV and atom at the Fermi level.", "The resistivity times λ is 14.1 × 10⁻¹⁶ Ω m² in the ab plane and 24.3 along c, with a harmonic mean of 16.4."]}, "run_times": {"this_property": ["r²SCAN single point with band energies, 4 runs (6 atoms, 432 k-points): from 11 s (bands at 84 k-points) to 23 s (bands at 320 k-points) on 4 vCPUs (AMD EPYC), summing to 72 s.", "r²SCAN single point with band energies (6 atoms, 432 k-points, bands at 484 k-points): 8 s on 16 vCPUs (AMD EPYC).", "BoltzTraP2, band interpolation and Boltzmann transport, 3 runs (6 atoms, 3 bands): from 6 s (198 irreducible k-points) to 8 s (84 irreducible k-points) on 4 vCPUs (AMD EPYC), summing to 20 s.", "Together these used 8.3 vCPU-minutes."]}}